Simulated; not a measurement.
{"material": "amorphous Si₇₁La₂₉ oxide", "family": "silicate, aluminate and oxynitride glasses", "design": {"Al": 0, "Mg": 0, "Sr": 0, "La": 29, "Y": 0, "Sc": 0, "Ta": 0, "Ti": 0, "nitrogen": 0}, "nominal_atomic_percent": {"Si": 24.87, "La": 10.16, "O": 64.97}, "method": "One small cell of this glass, which a learned potential quenched from the melt. r²SCAN in the DFT code relaxed the atoms without spin, in a cell whose volume the potential had set, and HSE06 was run on the result. A gap lies between a cell's highest filled and lowest empty levels at Γ, so tail and defect states count. The formation energy is from the elements' crystals and O₂ and N₂ molecules, with no correction. The quench is many orders of magnitude faster than any real melt's, and the glass has no hydrogen or pores, so a deposited film may be denser or lighter. This composition may crystallise or unmix when it is really melted.", "check_against_measurements": "None of these values has been checked against measurements.", "atoms_in_the_cell": {"La": 8, "O": 52, "Si": 20}, "shows_crystalline_order": false, "formation_energy_ev_per_atom": -3.155, "r2scan_gap_ev": 4.703, "hse06_gap_ev": 5.925, "relaxation": {"converged": true, "steps": 9, "energy_change_ev": -0.143, "largest_force_left_ev_per_angstrom": 0.059}, "structure_from_the_learned_potential": {"cubic_cell_side_angstrom": 10.644, "positions_angstrom": {"La": [[9.151, 1.552, 3.897], [6.734, 6.784, 8.246], [2.8, 9.124, 9.624], [10.262, 0.837, 10.043], [5.614, 9.643, 1.48], [0.188, 3.403, 7.077], [4.41, 7.965, 5.768], [5.566, 1.197, 4.813]], "O": [[0.063, 9.862, 3.224], [0.589, 10.234, 5.751], [4.388, 1.26, 2.775], [7.659, 1.212, 5.886], [9.023, 5.967, 4.145], [6.113, 9.545, 5.285], [4.929, 10.396, 9.881], [10.478, 2.64, 5.093], [0.248, 7.708, 4.854], [7.147, 0.181, 8.312], [3.336, 5.328, 5.073], [7.123, 6.811, 5.95], [2.897, 9.396, 6.754], [6.402, 4.887, 9.41], [9.366, 1.612, 7.946], [1.139, 2.642, 9.562], [4.832, 0.744, 7.354], [7.266, 7.855, 3.578], [3.844, 8.157, 0.92], [9.769, 8.23, 1.367], [3.666, 2.459, 8.96], [2.348, 1.388, 6.78], [8.872, 9.488, 4.981], [7.774, 4.264, 1.88], [1.163, 10.389, 8.42], [4.244, 3.164, 6.442], [5.425, 8.773, 7.94], [0.53, 5.585, 8.99], [7.986, 2.841, 10.319], [10.535, 5.495, 6.279], [8.969, 6.901, 9.823], [2.717, 7.076, 8.82], [3.216, 6.035, 2.567], [9.212, 9.532, 9.803], [0.983, 5.376, 3.839], [5.178, 3.699, 2.107], [7.178, 8.374, 0.401], [8.826, 4.606, 8.579], [2.748, 4.685, 10.079], [4.824, 5.854, 7.079], [3.088, 2.501, 0.84], [6.434, 5.387, 3.791], [6.96, 2.769, 3.826], [7.204, 10.492, 3.193], [9.569, 2.213, 1.575], [7.009, 2.762, 7.883], [4.026, 8.454, 3.455], [1.581, 7.961, 2.278], [1.088, 9.967, 0.686], [2.851, 3.488, 3.255], [2.455, 4.735, 7.494], [9.809, 4.644, 0.386]], "Si": [[3.18, 7.649, 2.323], [0.471, 9.032, 1.839], [7.496, 6.447, 4.43], [1.714, 10.461, 6.909], [6.553, 4.028, 2.911], [7.383, 9.306, 4.311], [2.159, 5.603, 8.889], [10.511, 6.095, 4.814], [9.73, 5.482, 9.659], [2.55, 5.031, 3.651], [8.81, 3.476, 0.959], [7.439, 3.75, 9.064], [8.751, 8.321, 0.072], [2.603, 3.056, 10.065], [3.881, 2.703, 2.235], [3.74, 1.954, 7.453], [5.619, 10.317, 8.413], [7.848, 1.395, 7.462], [10.47, 9.239, 4.74], [3.8, 4.769, 6.534]]}}, "structure_relaxed_by_dft": {"cubic_cell_side_angstrom": 10.644, "positions_angstrom": {"La": [[9.223, 1.564, 3.878], [6.731, 6.794, 8.27], [2.798, 9.132, 9.601], [10.254, 0.861, 10.063], [5.657, 9.525, 1.485], [0.197, 3.413, 7.078], [4.395, 7.976, 5.764], [5.609, 1.248, 4.815]], "O": [[0.021, 9.821, 3.205], [0.532, 10.276, 5.727], [4.386, 1.302, 2.82], [7.736, 1.202, 5.845], [9.031, 6.027, 4.143], [6.097, 9.568, 5.328], [4.967, 10.391, 9.901], [10.467, 2.704, 5.097], [0.295, 7.717, 4.888], [7.146, 0.175, 8.254], [3.27, 5.29, 5.083], [7.173, 6.815, 5.984], [2.837, 9.391, 6.714], [6.421, 4.856, 9.351], [9.417, 1.569, 7.928], [1.135, 2.662, 9.581], [4.801, 0.733, 7.361], [7.179, 7.859, 3.612], [3.804, 8.149, 0.915], [9.761, 8.128, 1.392], [3.64, 2.441, 8.954], [2.308, 1.384, 6.781], [8.848, 9.407, 4.994], [7.735, 4.317, 1.813], [1.13, 10.374, 8.415], [4.218, 3.14, 6.434], [5.386, 8.778, 7.958], [0.59, 5.675, 9.029], [8.069, 2.869, 10.275], [10.541, 5.507, 6.272], [9.011, 6.969, 9.742], [2.817, 7.064, 8.796], [3.232, 6.028, 2.589], [9.014, 9.639, 10.029], [0.955, 5.386, 3.819], [5.155, 3.74, 2.145], [7.138, 8.152, 0.445], [8.877, 4.649, 8.558], [2.788, 4.691, 10.098], [4.834, 5.835, 7.014], [3.117, 2.483, 0.831], [6.461, 5.363, 3.834], [7.011, 2.765, 3.769], [7.169, 10.468, 3.207], [9.591, 2.296, 1.595], [7.102, 2.77, 7.82], [4.042, 8.423, 3.448], [1.583, 7.938, 2.323], [1.035, 9.894, 0.657], [2.799, 3.487, 3.224], [2.472, 4.715, 7.524], [9.806, 4.723, 0.38]], "Si": [[3.177, 7.636, 2.326], [0.451, 8.968, 1.832], [7.498, 6.461, 4.451], [1.661, 10.464, 6.898], [6.567, 4.039, 2.891], [7.35, 9.31, 4.339], [2.211, 5.619, 8.905], [10.516, 6.11, 4.82], [9.768, 5.536, 9.64], [2.515, 5.026, 3.637], [8.832, 3.537, 0.941], [7.504, 3.759, 9.023], [8.716, 8.276, 0.133], [2.602, 3.069, 10.066], [3.877, 2.718, 2.241], [3.702, 1.934, 7.455], [5.62, 10.32, 8.414], [7.906, 1.372, 7.425], [10.442, 9.221, 4.732], [3.786, 4.751, 6.53]]}}, "run_times": ["a learned potential's quench at 7 K/ps in LAMMPS, 4 melts to a run, 4 runs (397 to 402 atoms): 4,342 to 4,796 s each on 4 vCPUs (AMD EPYC).", "a learned potential's quench of 6 small cells in LAMMPS (80 atoms): 245 s on 4 vCPUs (AMD EPYC).", "r²SCAN relaxation, 6 runs (80 atoms): 34 to 88 s each on 16 vCPUs (AMD EPYC, Intel Xeon).", "r²SCAN single point, 6 runs (80 atoms): 6 to 14 s each on 16 vCPUs (AMD EPYC, Intel Xeon).", "HSE06 single point, 6 runs (80 atoms): 13 to 40 s each on 16 vCPUs (AMD EPYC)."]}